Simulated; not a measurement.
{"series": "On chlorinated monoclinic HfO₂(-111), with 9.2 Cl per nm², one Hf atom takes one NH₃ after another", "what_changes": "their number", "about": "These values are gathered from the members' own records, and the series may have further members that aren't given here. A pair of members is compared in the methods that have both. The methods disagree on it if two put it in opposite orders, each by more than any stated margin, and it's otherwise too close to tell if one is within that margin. Signs are counted likewise. A percentage is null where the mean size is within the margin. Agreement between methods doesn't show that they're right.", "quantities": [{"quantity": "the energy to take up the last ligand, in eV", "methods_and_checks": ["A model of a step in thermal atomic layer etching. Materials and reagents are varied systematically, so this pair needn't be a known or workable etch. Each value is the energy of its equation's right side less the left, so a large positive one is a very unfavourable step. What isn't in square brackets is a gas. Each gas is the one written molecule, though some would condense or form dimers, as those of Al and Ga do strongly. Plane-wave PAW DFT, with no zero-point terms. Learned potentials proposed the structures, r²SCAN+rVV10 converged them, and any other method is a single point on those. RPBE has no dispersion term, so can put a state that dispersion binds, as it does a large adsorbed molecule, far too high. This sort of step hasn't been checked against measurements on surfaces. With two or more ligands on the atom, one search alone can miss a far lower form. "], "members": [{"member": "1", "note": "[surface] + NH₃ → [Hf with 1 NH₃]. It starts from a rebuilt surface, 0.76 eV below the prepared one in r²SCAN+rVV10, in which the Hf atom has already come out onto the surface, 3.2 Å from its site, and has 5 Cl and 1 O as neighbours. Some O and Cl have also changed sites. Its own record lists a doubt.", "r²SCAN+rVV10": -1.0, "HSE06-D3(BJ)": -0.97, "rev-vdW-DF2": -0.89, "ωB97M-V": -1.03}, {"member": "2", "note": "[Hf with 1 NH₃] + NH₃ → [Hf with 2 NH₃]. It starts from a rebuilt surface, 0.76 eV below the prepared one in r²SCAN+rVV10, in which the Hf atom has already come out onto the surface, 3.2 Å from its site, and has 5 Cl and 1 O as neighbours. Some O and Cl have also changed sites. With 2 NH₃, 1 of the surface's own O has changed site. That state's energy includes this, on which the methods can differ much. With 2 NH₃, the Hf atom has moved 4.0 Å from its place in the rebuilt surface, and is already partly removed. Its own record lists a doubt.", "r²SCAN+rVV10": -0.69, "HSE06-D3(BJ)": -0.6, "rev-vdW-DF2": -0.65, "ωB97M-V": -0.56}]}, {"quantity": "the energy for the atom to leave with its ligands, in eV", "methods_and_checks": ["A model of a step in thermal atomic layer etching. Materials and reagents are varied systematically, so this pair needn't be a known or workable etch. Each value is the energy of its equation's right side less the left, so a large positive one is a very unfavourable step. What isn't in square brackets is a gas. Each gas is the one written molecule, though some would condense or form dimers, as those of Al and Ga do strongly. Plane-wave PAW DFT, with no zero-point terms. Learned potentials proposed the structures, r²SCAN+rVV10 converged them, and any other method is a single point on those. RPBE has no dispersion term, so can put a state that dispersion binds, as it does a large adsorbed molecule, far too high. This sort of step hasn't been checked against measurements on surfaces. With two or more ligands on the atom, one search alone can miss a far lower form. "], "members": [{"member": "1", "note": "[Hf with 1 NH₃] → [vacancy] + HfCl₄(NH₃). It starts from a rebuilt surface, 0.76 eV below the prepared one in r²SCAN+rVV10, in which the Hf atom has already come out onto the surface, 3.2 Å from its site, and has 5 Cl and 1 O as neighbours. Some O and Cl have also changed sites. Around the vacancy, 1 of the surface's own O has changed site. That state's energy includes this, on which the methods can differ much. Its own record lists a doubt.", "r²SCAN+rVV10": 2.2, "HSE06-D3(BJ)": 2.47, "rev-vdW-DF2": 1.8, "ωB97M-V": 2.46}, {"member": "2", "note": "[Hf with 2 NH₃] → [vacancy] + HfCl₄(NH₃)₂. It starts from a rebuilt surface, 0.76 eV below the prepared one in r²SCAN+rVV10, in which the Hf atom has already come out onto the surface, 3.2 Å from its site, and has 5 Cl and 1 O as neighbours. Some O and Cl have also changed sites. With 2 NH₃, 1 of the surface's own O has changed site. That state's energy includes this, on which the methods can differ much. With 2 NH₃, the Hf atom has moved 4.0 Å from its place in the rebuilt surface, and is already partly removed. Around the vacancy, 1 of the surface's own O has changed site. That state's energy includes this, on which the methods can differ much. Its own record lists a doubt.", "r²SCAN+rVV10": 1.9, "HSE06-D3(BJ)": 2.12, "rev-vdW-DF2": 1.59, "RPBE": -0.08, "ωB97M-V": 2.0}]}, {"quantity": "the energy of the whole removal from this site, in eV", "methods_and_checks": ["A model of a step in thermal atomic layer etching. Materials and reagents are varied systematically, so this pair needn't be a known or workable etch. Each value is the energy of its equation's right side less the left, so a large positive one is a very unfavourable step. What isn't in square brackets is a gas. Each gas is the one written molecule, though some would condense or form dimers, as those of Al and Ga do strongly. Plane-wave PAW DFT, with no zero-point terms. Learned potentials proposed the structures, r²SCAN+rVV10 converged them, and any other method is a single point on those. RPBE has no dispersion term, so can put a state that dispersion binds, as it does a large adsorbed molecule, far too high. This sort of step hasn't been checked against measurements on surfaces. With two or more ligands on the atom, one search alone can miss a far lower form. "], "members": [{"member": "1", "note": "[surface] + NH₃ → [vacancy] + HfCl₄(NH₃). It starts from a rebuilt surface, 0.76 eV below the prepared one in r²SCAN+rVV10, in which the Hf atom has already come out onto the surface, 3.2 Å from its site, and has 5 Cl and 1 O as neighbours. Some O and Cl have also changed sites. Around the vacancy, 1 of the surface's own O has changed site. That state's energy includes this, on which the methods can differ much. Its own record lists a doubt.", "r²SCAN+rVV10": 1.2, "HSE06-D3(BJ)": 1.5, "rev-vdW-DF2": 0.91, "ωB97M-V": 1.43}, {"member": "2", "note": "[surface] + 2 NH₃ → [vacancy] + HfCl₄(NH₃)₂. It starts from a rebuilt surface, 0.76 eV below the prepared one in r²SCAN+rVV10, in which the Hf atom has already come out onto the surface, 3.2 Å from its site, and has 5 Cl and 1 O as neighbours. Some O and Cl have also changed sites. Around the vacancy, 1 of the surface's own O has changed site. That state's energy includes this, on which the methods can differ much. Its own record lists a doubt.", "r²SCAN+rVV10": 0.21, "HSE06-D3(BJ)": 0.55, "rev-vdW-DF2": 0.04, "RPBE": -1.16, "ωB97M-V": 0.41}]}]}